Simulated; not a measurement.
{"subject": "Segregation of O to the Σ11 (113)[1-10] symmetric tilt boundary of Al (fcc)", "series": ["Guests at the Σ11 (113)[1-10] symmetric tilt boundary of Al (fcc), in which the guest changes", "O at the grain boundaries of Al (fcc), in which the boundary changes", "O at the Σ11 (113)[1-10] symmetric tilt boundary of fcc metals, in which the host changes"], "method": "Plane-wave PAW r²SCAN, at a cutoff of 540 eV, with no spin–orbit coupling, zero-point energy or entropy. The periodic cell has 154 sites and one guest for every 0.93 nm² of the boundary, 9.4 Å from its images. Its size is fixed, and its second boundary, whose atoms are held, is 13.4 Å away. The learned potential PET-MAD proposed forms at the boundary from 46 starts. r²SCAN relaxed 7 of those forms, mostly the likeliest to be lowest. The perfect crystal, in a cell of 256 sites, was searched likewise. The starts had the guest both on sites and in holes, and an atom that it replaces goes to the perfect crystal. A guest beside a vacancy wasn't tried, and a large one may lie lower there. Relaxations ran to 0.015 eV/Å, looser than the program's default, on 4 k-points with a Gaussian smearing of 0.25 eV. Each energy is a single point on 24 k-points, at a smearing of 0.15 eV, with a search for lower electronic states, extrapolated to no smearing. In those the program solves a few k-points and interpolates to the rest, which isn't its default, and the search's trials take a coarser mesh. The other cells' meshes are about as dense. The other methods are such single points on r²SCAN's lowest structures, scaled to their own volume of Al: PBEsol (510 eV, lengths × 1.0048) and RPBE (510 eV, lengths × 1.0177). Neighbours are an element's atoms up to 1.25 times as far as its nearest. A Bader charge is left out where the program warned that the basins are ill-defined. A segregation energy is a form's energy less that of the guest's lowest form in the perfect crystal, so a negative one means that the boundary binds it. Whether the guest would dissolve or precipitate isn't tested.", "known_errors": "In our tests on 14 cases in metals, twice the area moved the lowest segregation energy by 0.04 eV on average (6% of the mean size, and at most 0.20 eV), and the change in the work of separation by 0.05 eV on average (5% of the mean size, and at most 0.39 eV). Harder searches on other potentials found a form over 0.05 eV lower, in the bulk or at the boundary, in none of 40 random cases, and on the faces in 1 of 40.", "lab_check": "This sort missed its lab check, of segregation energies in metals. Differences between guests' enthalpies in one metal were off by 0.43 eV, or 139% of their measured size. The median of three of our higher-energy boundaries stood for a polycrystal. Ours is the lowest site's energy at 0 K, while a measurement is made hot, and averages over many sites.", "clean_boundary": {"method": "r²SCAN", "crystal": "fcc", "sigma": 11, "disorientation_deg": 50.48, "energy_J_m2": 0.238, "excess_volume_A": 0.19, "work_of_separation_J_m2": 1.95, "roomiest_hole_radius_A": 2.15, "roomiest_hole_radius_in_the_bulk_A": 2.0, "repeat_in_coincidence_cells": 1, "found_by": "A search of 2,033 trials on interatomic potentials, ranked by the learned PET-MAD, varied the grains' slide, the boundary's number of atoms and its repeat, at the crystal's composition. r²SCAN relaxed the lowest candidates, and this is the lowest of those that ended soundly, or the simplest that ties with it."}, "in_the_perfect_crystal": [{"form": "interstitial", "r²SCAN": {"nearest_site_of_the_clean_cell_A": 1.73, "guest_to_neighbours_A": {"Al": [1.87, 1.87, 1.87, 1.87]}, "guest_Voronoi_volume_A3": 10.2, "largest_move_of_the_host_A": 0.14, "guest_Bader_charge_e": -1.93}}, {"form": "off its site, with one Al site left empty 1.8 Å away", "r²SCAN": {"site_without_the_guest": {"neighbours": "12 Al at a mean 2.82 Å", "Voronoi_volume_A3": 15.9}, "guest_off_that_site_A": 1.75, "guest_to_neighbours_A": {"Al": [1.8, 1.8, 1.8]}, "guest_Voronoi_volume_A3": 13.9, "largest_move_of_the_host_A": 0.1, "guest_Bader_charge_e": -1.83, "above_the_lowest_eV": 0.57}}], "at_the_boundary": [{"form": "interstitial, 2.1 Å from the plane", "such_places_per_nm2": 15.12, "r²SCAN": {"nearest_site_of_the_clean_cell_A": 1.65, "guest_to_neighbours_A": {"Al": [1.86, 1.86, 1.87, 1.89]}, "guest_Voronoi_volume_A3": 10.4, "largest_move_of_the_host_A": 0.22, "segregation_energy_eV": -0.11}}, {"form": "interstitial, 3.4 Å from the plane", "such_places_per_nm2": 15.12, "r²SCAN": {"nearest_site_of_the_clean_cell_A": 1.72, "guest_to_neighbours_A": {"Al": [1.87, 1.87, 1.87, 1.87]}, "guest_Voronoi_volume_A3": 10.2, "largest_move_of_the_host_A": 0.15, "guest_Bader_charge_e": -1.93, "segregation_energy_eV": -0.02}}, {"form": "interstitial, 1.4 Å from the plane", "such_places_per_nm2": 15.12, "r²SCAN": {"nearest_site_of_the_clean_cell_A": 1.67, "guest_to_neighbours_A": {"Al": [1.87, 1.87, 1.9, 1.9]}, "guest_Voronoi_volume_A3": 10.7, "largest_move_of_the_host_A": 0.2, "guest_Bader_charge_e": -1.93, "segregation_energy_eV": 0.0}}, {"form": "interstitial, 4.0 Å from the plane", "such_places_per_nm2": 15.12, "r²SCAN": {"nearest_site_of_the_clean_cell_A": 1.72, "guest_to_neighbours_A": {"Al": [1.86, 1.86, 1.87, 1.88]}, "guest_Voronoi_volume_A3": 10.2, "largest_move_of_the_host_A": 0.15, "guest_Bader_charge_e": -1.93, "segregation_energy_eV": 0.01}}, {"form": "interstitial, 2.8 Å from the plane", "such_places_per_nm2": 15.12, "r²SCAN": {"nearest_site_of_the_clean_cell_A": 1.7, "guest_to_neighbours_A": {"Al": [1.86, 1.86, 1.87, 1.87]}, "guest_Voronoi_volume_A3": 10.1, "largest_move_of_the_host_A": 0.16, "segregation_energy_eV": 0.01}}, {"form": "interstitial, 0.9 Å from the plane", "such_places_per_nm2": 15.12, "r²SCAN": {"nearest_site_of_the_clean_cell_A": 1.69, "guest_to_neighbours_A": {"Al": [1.87, 1.88, 1.88, 1.91]}, "guest_Voronoi_volume_A3": 10.3, "largest_move_of_the_host_A": 0.19, "guest_Bader_charge_e": -1.94, "segregation_energy_eV": 0.04}}], "lowest_form": {"segregation_energy_eV": {"r²SCAN": -0.11, "PBEsol": -0.09, "RPBE": -0.09}, "agreement": "The methods agree on the sign. In r²SCAN, PBEsol and RPBE the boundary binds the guest. They span 0.02 eV, or 18% of the largest."}, "cohesion": {"method": "The cell is parted at the weakest cut that was found for the clean boundary (others may be as weak) by 13 Å of vacuum, with a dipole correction, and relaxed. The change in the work of separation is the guest's energy on the faces less that in its lowest form at the boundary (Rice and Wang's measure), so a positive one strengthens it and a negative one embrittles it. This is ideal brittle parting, with no plasticity, and it matters only as far as the guest gathers there. r²SCAN relaxed 4 of the potential's forms on the faces.", "lab_check": "This sort passed its lab check, of the sign of a guest's effect on cohesion in metals. Most of those measurements are loose, and the size of the change is unchecked.", "with_the_guest_in_its_lowest_form_on_or_just_under_either_face": {"form": "added, in the outermost plane of a face", "r²SCAN": {"guest_to_neighbours_A": {"Al": [1.81, 1.82, 1.82]}, "largest_move_of_the_host_A": 0.18, "guest_Bader_charge_e": -1.84, "change_in_work_function_eV": -0.01, "segregation_energy_eV": -0.56}, "change_in_work_of_separation_eV_per_guest": {"r²SCAN": -0.45, "PBEsol": -0.39, "RPBE": -0.47}, "at_this_coverage": {"r²SCAN": {"J_m2": -0.08, "percent_of_the_clean_work": -4.0}}, "agreement": "The methods agree on the sign. In r²SCAN, PBEsol and RPBE it lowers the work of separation of the boundary. They span 0.08 eV, or 17% of the largest."}, "with_the_guest_left_where_that_cut_finds_it": {"form": "added, 0.5 Å beyond the outermost plane of a face", "r²SCAN": {"guest_to_neighbours_A": {"Al": [1.83, 1.83, 1.89]}, "largest_move_of_the_host_A": 0.21, "guest_Bader_charge_e": -1.86, "change_in_work_function_eV": -0.09, "segregation_energy_eV": -0.55}, "change_in_work_of_separation_eV_per_guest": {"r²SCAN": -0.44, "PBEsol": -0.39, "RPBE": -0.5}, "at_this_coverage": {"r²SCAN": {"J_m2": -0.08, "percent_of_the_clean_work": -3.9}}, "agreement": "The methods agree on the sign. In r²SCAN, PBEsol and RPBE it lowers the work of this parting, which isn't the easiest. They span 0.11 eV, or 22% of the largest."}}, "structure": {"about": "The lowest form at the boundary, relaxed in r²SCAN, in Å, from the guest outwards. The boundary is normal to z.", "cell": [[9.886, 4.684, 0.0], [0.0, 9.368, 0.0], [0.0, 0.0, 26.878]], "atoms": "O 0.00 0.00 0.00; Al -1.59 -0.43 -0.86; Al 1.59 -0.44 -0.86; Al -0.01 1.84 0.35; Al 0.00 -0.88 1.67; Al 1.42 -2.96 0.36; Al -1.43 -2.96 0.36; Al 1.42 2.15 -2.14; Al -1.43 2.16 -2.13; Al 2.85 1.74 0.35; Al -2.85 1.74 0.36; Al -0.01 -2.59 -2.15; Al 2.84 -0.84 1.62; Al -2.85 -0.84 1.62; Al 1.41 1.31 2.79; Al -1.42 1.30 2.79; Al 1.38 -0.41 -3.47; Al -1.42 -0.41 -3.47; Al 0.00 4.30 -0.79; Al 2.83 -2.59 -2.13; Al -4.31 -0.42 -0.78; Al 0.00 -3.39 2.81; Al -2.85 -2.59 -2.13; Al 4.31 -0.42 -0.78; Al 1.41 3.87 1.62; Al -1.42 3.87 1.62; Al -1.42 -1.26 4.04; Al 1.41 -1.26 4.04; Al -0.01 1.72 -4.60; Al 2.81 4.28 -0.78; Al -4.24 -2.96 0.36; Al 4.23 2.12 -2.13; Al -4.25 2.12 -2.13; Al -2.84 -3.38 2.81; Al 4.23 1.30 2.80; Al -4.24 1.30 2.80; Al -0.01 3.43 4.03; Al -0.01 0.87 5.22; Al 4.21 -0.42 -3.45; Al -4.24 -0.42 -3.45; Al -0.02 4.27 -3.46; Al 1.40 -2.97 -4.59; Al 2.81 1.72 -4.59; Al -1.43 -2.97 -4.59; Al -2.84 1.72 -4.59; Al -2.80 -5.08 -0.78; Al -0.01 -0.85 -5.85; Al 4.23 3.85 1.62; Al 4.24 -1.26 4.03; Al -4.25 -1.26 4.02; Al 2.82 0.87 5.21; Al 2.82 3.43 4.02; Al -2.83 0.87 5.21; Al 2.81 4.26 -3.46; Al 2.81 -0.85 -5.84; Al -2.84 -0.85 -5.84; Al 1.40 -3.81 5.22; Al -1.42 -3.81 5.22; Al -0.01 -1.69 6.45; Al -2.85 -5.11 -3.46; Al -4.26 -2.97 -4.59; Al 1.40 3.84 -5.84; Al -1.43 3.84 -5.83; Al -4.23 -5.52 1.62; Al 2.83 5.98 2.80; Al 2.82 -1.68 6.44; Al -2.84 -1.68 6.44; Al 1.40 3.00 6.44; Al -1.42 3.00 6.44; Al 1.40 1.29 -7.02; Al -1.43 1.29 -7.02; Al 4.24 6.41 0.36; Al -2.83 -5.94 4.03; Al -4.24 -3.81 5.21; Al 1.40 0.45 7.62; Al -1.43 0.45 7.62; Al -0.02 -3.39 -7.01; Al 4.22 3.84 -5.84; Al 4.22 3.00 6.44; Al 4.22 1.29 -7.02; Al -2.84 -3.40 -7.02; Al -4.25 1.29 -7.02; Al 1.39 -1.26 -8.25; Al -1.43 -1.27 -8.25; Al -0.01 -4.24 7.62; Al 4.23 5.56 5.21; Al 4.22 0.45 7.62; Al -4.25 0.45 7.62; Al -0.02 3.42 -8.24; Al 4.23 6.40 -4.59; Al -4.26 -5.53 -5.83; Al -2.84 -4.23 7.62; Al 1.40 -2.11 8.87; Al -1.43 -2.11 8.87; Al -0.01 2.57 8.87; Al 4.22 -1.26 -8.24; Al 2.81 3.42 -8.24; Al -4.25 -1.26 -8.24; Al -0.01 0.87 -9.43; Al 2.81 5.13 7.62; Al 2.81 5.98 -7.02; Al 2.81 2.58 8.87; Al -2.84 2.57 8.87; Al 2.81 0.87 -9.43; Al -2.84 0.87 -9.43; Al -0.02 0.03 10.00; Al -4.25 -6.37 6.44; Al 4.23 -2.11 8.87; Al -4.25 -2.11 8.87; Al 1.40 -3.81 -9.43; Al -1.43 -3.82 -9.43; Al 2.81 0.03 10.00; Al -2.84 0.03 10.00; Al -2.84 -5.94 -8.24; Al -0.02 -1.68 -10.65; Al -4.25 -3.81 -9.43; Al -1.43 -4.66 10.00; Al 1.40 4.71 10.00; Al 2.81 -1.68 -10.66; Al -2.84 -1.68 -10.66; Al 1.40 3.00 -10.65; Al -1.43 3.00 -10.65; Al -0.02 -2.51 11.33; Al 1.40 2.17 11.33; Al -1.43 2.17 11.33; Al 4.22 5.56 -9.43; Al -4.25 -4.66 10.00; Al 4.22 4.71 10.00; Al 4.22 3.00 -10.65; Al 1.40 0.45 -11.83; Al -1.43 0.45 -11.83; Al 2.81 -2.51 11.33; Al -2.84 -2.51 11.33; Al 4.22 2.17 11.33; Al -4.25 2.17 11.33; Al -0.02 -4.23 -11.83; Al 4.22 0.45 -11.83; Al -4.25 0.45 -11.83; Al -0.02 0.03 12.67; Al -2.84 -4.23 -11.83; Al 2.81 0.03 12.67; Al -2.84 0.03 12.67; Al -4.25 -6.37 -10.65; Al 2.81 5.14 -11.83; Al 1.40 -2.11 -13.08; Al -1.43 -2.11 -13.08; Al -0.02 2.58 -13.08; Al -1.43 -4.66 12.67; Al 1.40 4.71 12.67; Al 2.81 2.58 -13.08; Al -2.84 2.58 -13.08; Al 4.22 -2.11 -13.08; Al -4.25 -2.11 -13.08; Al -4.25 -4.66 12.67; Al 4.22 4.71 12.67"}, "run_times": ["relaxations with the learned potential PET-MAD, which propose the guest's sites, 4 runs (154 to 256 atoms): 221 to 296 s each on 16 vCPUs (AMD EPYC).", "r²SCAN relaxation, 19 runs (153 to 257 atoms): 90 to 336 s each on 8 vCPUs (AMD EPYC, Intel Xeon).", "r²SCAN single point, with a search for lower electronic states, in the DFT code, 3 runs (256 to 257 atoms): 139 to 242 s each on 32 vCPUs (AMD EPYC, Intel Xeon).", "PBEsol stresses of the perfect crystal, for its lattice, in the DFT code (1 atoms): 4 s on 16 vCPUs (AMD EPYC).", "PBEsol single point, with a search for lower electronic states, in the DFT code, 6 runs (154 to 257 atoms): 16 to 31 s each on one H100.", "PBEsol single point, with a search for lower electronic states, in the DFT code (256 atoms): 109 s on 32 vCPUs (AMD EPYC).", "RPBE stresses of the perfect crystal, for its lattice, in the DFT code (1 atoms): 4 s on 16 vCPUs (AMD EPYC).", "RPBE single point, with a search for lower electronic states, in the DFT code, 6 runs (154 to 257 atoms): 17 to 29 s each on one H100.", "RPBE single point, with a search for lower electronic states, in the DFT code (256 atoms): 104 s on 32 vCPUs (AMD EPYC).", "r²SCAN single point, with a search for lower electronic states, in the DFT code, 7 runs (154 to 155 atoms): 240 to 825 s each on 16 vCPUs (AMD EPYC, Intel Xeon).", "r²SCAN single point, with a search for lower electronic states, in the DFT code, 3 runs (154 to 155 atoms): 30 to 41 s each on one H100."]}